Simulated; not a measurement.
{"formula": "In2S5", "space_group": "Cc", "property": "Pockels effect", "method": {"name": "r²SCAN perturbation theory for χ⁽²⁾, the Raman tensors and the Born charges, and r²SCAN+rVV10 finite displacements for the vibrations at Γ, in a clamped cell at 0 K and at low optical frequency", "program": "The DFT code, with our own scripts for combining those by Veithen, Gonze and Ghosez's formula", "known_error": "The error of these figures isn't known, since our tests against measurement counted no such run."}, "notes": ["The remaining notes are on the crystal's structure and ground state.", "The gap in r²SCAN+rVV10 is typically 20 to 30% too narrow, by our tests."], "caution": "Some of these results are doubtful; see the notes after them.", "structure": {"cell": {"a": 3.98, "b": 14.93, "c": 11.157, "beta": 94.26}, "sites": [["In", "4a", 0, 0.0127, 0], ["In", "4a", 0.0507, 0.3765, 0.7427], ["S", "4a", 0.0512, 0.0199, 0.2612], ["S", "4a", 0.1035, 0.3167, 0.1374], ["S", "4a", 0.3729, 0.3509, 0.9906], ["S", "4a", 0.4358, 0.2819, 0.2788], ["S", "4a", 0.4979, 0.1122, 1.0104]], "relaxed_in": "r²SCAN+rVV10", "starting_structure": "a guess, made by putting other elements into another crystal's structure, and relaxing or resizing it with learned potentials"}, "values": {"largest_r_pm_per_V": null, "largest_n3r_pm_per_V": null, "largest_n3r_over_the_permittivity_along_the_field_pm_per_V": null}, "ground_state": {"method": "r²SCAN+rVV10", "program": "dft", "energy_above_hull_meV_per_atom": 73, "magnetic_order": "none"}, "notes_on_the_results": {"notes": ["This run failed a check, so its figures are only in these notes, as calculated, and aren't given as values. The polar vibrations' springs are so weak, above all that of the one at 34 cm⁻¹, that an error of 0.06 eV/Å² in the force constants could change the result by more than a quarter. That vibration's kinetic energy is 84% In and 16% S.", "The electrons' response keeps r²SCAN's own gap, which is about 1.4 eV on its k-mesh, though a mesh can miss the band edges. The cell is clamped, as above its acoustic resonances, so the part that a piezoelectric strain adds is left out.", "r in pm/V, with its electrons' and its ions' parts in brackets, and x along a, y along b and z normal to both: r₂₃ = +7.25 (+0.76, +6.49), r₃₃ = −3.47 (−0.59, −2.88), r₅₃ = −2.59 (−0.28, −2.31), r₃₁ = −1.71 (−0.24, −1.47), r₆₂ = +1.16 (+0.75, +0.41), r₅₁ = +0.73 (+0.21, +0.51), and the other independent entries are smaller.", "The largest coefficient for any polarisation of the light and direction of the field is 7.26 pm/V, for light polarised along b and a field at θ = 3° from z and φ = 0° from x. The clamped permittivity along that field is 44.5.", "Of that coefficient, taken as positive, the electrons give +0.80 pm/V and the ions +6.46. The ions' largest part comes from the vibration at 34 cm⁻¹ (+6.05 pm/V, with its kinetic energy 84% on In and 16% on S). An assumed error of 0.06 eV/Å² in the force constants could change the largest r by about 1.19 pm/V.", "The electrons' refractive index n at low frequency is 2.462 for light polarised at θ = 88° from z and φ = 180° from x; 2.553 along b; 2.664 at θ = 2° from z and φ = 0° from x (x lies along a, and z is normal to a and b). A field E changes the refractive index n by −n³rE/2.", "The product n³r reaches 121 pm/V, for about the same light and field as r.", "The ratio of n³r to the clamped permittivity along the field reaches 3.93 pm/V, for light polarised along z and a field at θ = 75° from z and φ = 0° from x. There n is 2.664, the clamped permittivity is 12.3, and r is 2.56 pm/V, of which the electrons give +0.39 pm/V and the ions +2.18. The ions' largest parts come from the vibrations at 69 cm⁻¹ (+1.77 pm/V, with its kinetic energy 74% on S and 26% on In) and 34 cm⁻¹ (−1.00 pm/V, with 84% on In and 16% on S). An assumed error of 0.06 eV/Å² in the force constants could change the r in the largest n³r over the permittivity by about 0.45 pm/V.", "The remaining notes are on the crystal's structure and ground state.", "The crystal's strongest bonds, judged by their lengths, formed layers before its relaxation, and now form a three-dimensional network.", "An estimate puts this formula's other structure higher. It rests on a stored DFT result in the DFT code's r²SCAN, shifted by a fit to the scale of the DFT code's r²SCAN+rVV10. Only the shift depends on a structure that a learned potential relaxed."]}, "run_times": {"this_property": ["r²SCAN DFPT Raman tensors and χ⁽²⁾ with their ground state (14 atoms, 72 k-points, 484-point k-mesh for the density and further k-points of its own for the field's response): 6.3 min on 16 vCPUs (AMD EPYC).", "r²SCAN+rVV10 finite-difference Γ-point phonons with their ground state, 2 runs (14 atoms): 3.9 min (96 k-points) and 11 min (320 k-points) on 16 vCPUs (AMD EPYC).", "r²SCAN DFPT permittivity and Born charges with their ground state (14 atoms, 96 k-points, further k-points of its own for the field's response): 47 s on 16 vCPUs (AMD EPYC).", "Together these used 5.7 vCPU-hours."]}}